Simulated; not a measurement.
{"property": "how strain changes a point defect's energies", "host": "3C-SiC", "formula": "SiC", "defect": "B on a site of Si paired with N on a site of C", "symbol": "B_Si–N_C", "method": "Plane-wave PAW DFT, in a supercell of 256 sites with one k-point away from Γ, Gaussian smearing of 0.01 eV and no symmetry, at 0 K and without vibrations, dispersion or spin–orbit coupling. Each charge starts from its own lowest site, structure and spin, which a search of many sites, rebonded shapes and random moves had found in r²SCAN and HSE06, without strain and with an older build. HSE06 relaxed the atoms to 0.005 eV/Å without strain, and to 0.01 at each strain of the series. DD-r²SCAN and r²SCAN each moved the atoms again, without strain. Each method has its own lattice and elastic constants, and its cutoff's middle is 510 eV in HSE06, 570 eV in DD-r²SCAN and 570 eV in r²SCAN. DD-r²SCAN is a dielectric-dependent global hybrid on r²SCAN, whose 15.3% of exact exchange is the inverse of r²SCAN's optical permittivity. G₀W₀ gives only the slope of the host's gap, on r²SCAN's orbitals and lattice and among 6×6×6 k-points. Each relaxed cell was searched for lower electronic states. A strained one starts from the unstrained structure and magnetic order, so another form may come lower under strain. Dipoles come from the stress less the perfect supercell's, averaged over the defect's own symmetry.", "known_error": "Against measurements, and as a share of their mean size, HSE06 missed the volumes of 12 dopants in Si, Ge, GaAs and diamond by 20% on average, the pressure shifts of 16 levels in Si, Ge, GaAs and InP by 19%, and the traceless dipoles of 6 defects in Si and diamond by 26%, with every clear sign right. Most of those levels' shifts are largely the band's own. No other host was checked, and so no oxide or nitride.", "definitions": "Strain and stress are positive in tension. The conventional cell's a lies along x and its b in the plane of x and y, and tensors are listed as xx, yy, zz, yz, xz and xy. The elastic dipole is minus the formation energy's slope in the strain, with the atoms' chemical potentials fixed. The relaxation volume is that energy's slope in the pressure, where 1 Å³ is 6.24 meV/GPa. It's the crystal's change of volume at a fixed number of sites. An atom's listed neighbours are only its nearest, and may leave out bonds that are over about a tenth longer. Under biaxial strain the crystal is a film on the named plane with a free face, and under uniaxial stress a bar along the named direction with free sides, both by linear elasticity. Slopes are for the printed orientation under each equivalent plane or direction. The series takes at each sign the one that lowers the energy most, as if the defect could turn.", "notes": [], "host_crystal": {"space_group": "F-43m", "a_b_c_Å": {"HSE06": [4.349, 4.349, 4.349], "DD-r²SCAN": [4.344, 4.344, 4.344], "r²SCAN": [4.357, 4.357, 4.357]}, "volume_per_atom_Å3": {"HSE06": 10.28, "DD-r²SCAN": 10.25, "r²SCAN": 10.34}, "bulk_modulus_GPa": {"HSE06": 232, "DD-r²SCAN": 235, "r²SCAN": 226}, "elastic_constants_in_HSE06_GPa": {"C11": 416, "C12": 140, "C44": 259}, "band_gap_eV": {"HSE06": 2.22, "DD-r²SCAN": 2.6, "r²SCAN": 1.72}, "gap_under_pressure_meV_per_GPa": {"HSE06": -2.6, "DD-r²SCAN": -1.9, "r²SCAN": -2.8, "G₀W₀": -0.7}}, "states": [{"charge": 0, "net_spin_μB": 0, "structure_in_HSE06": {"point_group_within_0.04_Å": "3m", "in_words": "One N has 3 Si at 1.80 Å, and lies 0.16 Å from a site of C, which in the perfect crystal has 4 neighbours at a mean 1.88 Å. One B has 3 C at 1.65 Å, and lies 0.35 Å from a site of Si, which in the perfect crystal has 4 neighbours at a mean 1.88 Å.", "nearest_atoms_Å": ["B 0.69 -0.69 0.69", "N -0.69 0.69 -0.69", "C 1.51 -1.51 -0.49", "C -0.49 -1.51 1.51", "C 1.51 0.49 1.51", "Si 0.45 1.68 -1.68", "Si -1.68 1.68 0.45", "Si -1.68 -0.45 -1.68"]}, "Bader_charges_and_volumes_in_HSE06": "N -2.31 e and 14.7 Å³; B +1.86 e and 3.2 Å³; the perfect host's C -2.86 e and 16.3 Å³; the perfect host's Si +2.86 e and 4.3 Å³", "elastic_dipole_eV": {"HSE06": [-10.3, -10.3, -10.3, -4.9, 4.9, -4.9], "DD-r²SCAN": [-10.2, -10.2, -10.2, -5.1, 5.1, -5.1], "r²SCAN": [-10.0, -10.0, -10.0, -5.0, 5.0, -5.0]}, "relaxation_volume_Å3": {"HSE06": -7.1, "DD-r²SCAN": -7.0, "r²SCAN": -7.0}, "slopes_of_the_formation_energy": {"meV_per_%_of_biaxial_strain": {"(0 0 1), (0 1 0), (1 0 0)": {"HSE06": 137, "DD-r²SCAN": 138, "r²SCAN": 135}}, "meV_per_%_of_strain_under_uniaxial_stress": {"[1 1 0], [1 0 -1], [0 1 1]": {"HSE06": 119, "DD-r²SCAN": 121, "r²SCAN": 119}, "[1 -1 0], [0 1 -1], [1 0 1]": {"HSE06": 27, "DD-r²SCAN": 25, "r²SCAN": 24}}}}], "agreement_of_the_methods": "Each of the defect's volumes and slopes has 3 methods. Of the 4 that aren't close to zero, they agree on every sign, and their range is a median 2% of the largest size.", "series_in_HSE06": {"hydrostatic_pressure": {"volume_change_%": [-1.5, 0.0, 1.5], "pressure_GPa": [3.59, 0.0, -3.37], "band_gap_eV": [2.214, 2.224, 2.232], "charge_0": {"change_in_formation_energy_meV": [-161, 0, 150], "mean_distance_from_N_to_its_3_nearest_Si_Å": [1.797, 1.799, 1.803], "mean_distance_from_B_to_its_3_nearest_C_Å": [1.649, 1.653, 1.658]}}, "biaxial_strain_on_(0 0 1)_unless_another_is_named": {"strain_%": [-2.0, -1.0, 0.0, 1.0, 2.0], "stress_GPa": [-9.89, -4.78, 0.0, 4.47, 8.65], "volume_change_per_unit_strain": 1.33, "band_gap_eV": [2.02, 2.123, 2.224, 2.052, 1.89], "charge_0": {"change_in_formation_energy_meV": [-298, -143, 0, 132, 252], "mean_distance_from_N_to_its_3_nearest_Si_Å": [1.795, 1.797, 1.799, 1.802, 1.805], "mean_distance_from_B_to_its_3_nearest_C_Å": [1.645, 1.649, 1.653, 1.657, 1.662]}}, "uniaxial_stress_along_[1 1 0]_unless_another_is_named": {"strain_%": [-1.0, 0.0, 1.0], "stress_GPa": [-5.02, 0.0, 4.76], "volume_change_per_unit_strain": 0.7, "band_gap_eV": [2.122, 2.224, 2.128], "charge_0": {"direction": ["[1 1 0]", null, "[1 -1 0]"], "change_in_formation_energy_meV": [-120, 0, 21], "mean_distance_from_N_to_its_3_nearest_Si_Å": [1.794, 1.799, 1.796], "mean_distance_from_B_to_its_3_nearest_C_Å": [1.647, 1.653, 1.651]}}}, "run_times": ["HSE06 relaxation and search for lower states of the perfect supercell, in the DFT code (256 atoms): 37 s on one H200.", "HSE06 relaxation and search for lower states, in the DFT code (256 atoms): 34 s on one H100.", "HSE06 relaxations and searches for lower states under strain of the perfect supercell, in the DFT code, 3 runs (256 atoms): 50 to 97 s each on one H200.", "HSE06 relaxations and searches for lower states under strain of the perfect supercell, in the DFT code (256 atoms): 57 s on one H100.", "HSE06 relaxations and searches for lower states under strain, in the DFT code (256 atoms): 213 s on one H100.", "DD-r²SCAN relaxation and search for lower states of the perfect supercell, in the DFT code (256 atoms): 44 s on one H200.", "DD-r²SCAN relaxation and search for lower states, in the DFT code (256 atoms): 45 s on one H100.", "r²SCAN relaxation and search for lower states of the perfect supercell, in the DFT code (256 atoms): 160 s on 8 vCPUs (AMD EPYC).", "r²SCAN relaxation and search for lower states, in the DFT code (256 atoms): 252 s on 8 vCPUs (AMD EPYC 9755)."]}